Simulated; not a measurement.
{"formula": "Pt4AlSi3", "space_group": "Pm", "property": "plasma frequency and Fermi velocity", "method": {"name": "r²SCAN", "program": "The DFT code and BoltzTraP2 26.3.1", "known_error": "In our tests on 28 metals, its plasma frequencies missed the measured ones by 13% in the median and were mostly too high, most of all in the magnets Fe and FeSn, at 1.7 and 2.6 times the measured."}, "notes": ["BoltzTraP2 interpolated the bands from 462 irreducible k-points. The sums over the Fermi surface are at 300 K, without spin–orbit coupling. The plasma frequency is Drude's, unscreened. All electrons are taken to have one mean free path λ, which isn't calculated. Correlations that make electrons heavier are left out."], "values": {"plasma_frequency_eV": 4.27, "rms_fermi_velocity_1e5_m_per_s": 7.36, "resistivity_times_mean_free_path_1e-16_ohm_m2": 20.7, "lowest_plasma_frequency_eV": 3.73, "highest_plasma_frequency_eV": 4.81, "resistivity_times_mean_free_path_along_best_axis_1e-16_ohm_m2": 17.1, "resistivity_times_mean_free_path_along_worst_axis_1e-16_ohm_m2": 26.8}, "structure": {"cell": {"a": 5.579, "b": 3.603, "c": 6.026, "beta": 90.29}, "sites": [["Pt", "1a", 0, 0, 0], ["Pt", "1a", 0.4956, 0, 0.9005], ["Pt", "1b", -0.0022, 0.5, 0.3807], ["Pt", "1b", 0.4891, 0.5, 0.5045], ["Al", "1a", 0.8147, 0, 0.61], ["Si", "1a", 0.316, 0, 0.281], ["Si", "1b", 0.1676, 0.5, 0.7726], ["Si", "1b", 0.6761, 0.5, 0.1161]], "relaxed_in": "r²SCAN", "starting_structure": "a guess, made by putting other elements into another crystal's structure, and relaxing or resizing it with learned potentials"}, "ground_state": {"method": "r²SCAN", "program": "dft", "energy_above_hull_meV_per_atom": 0, "magnetic_order": "none"}, "notes_on_the_results": {"notes": ["The plasma frequency is 4.81 eV along b, 4.20 at 19° from the normal to the bc plane and 3.73 at 19° from c, with a root mean square of 4.27. On their own k-mesh, these sums have 0.20 states per eV and atom at the Fermi level.", "The resistivity times λ is 17.1 × 10⁻¹⁶ Ω m² along b, 20.3 at 16° from the normal to the bc plane and 26.8 at 16° from c, with a harmonic mean of 20.7."]}, "run_times": {"this_property": ["r²SCAN single point with band energies, 3 runs (8 atoms, 400 k-points): from 12 s (bands at 171 k-points) to 18 s (bands at 320 k-points) on 16 vCPUs (AMD EPYC), summing to 47 s.", "BoltzTraP2, band interpolation and Boltzmann transport, 2 runs (8 atoms, 4 bands): 8 s (171 irreducible k-points) and 10 s (462 irreducible k-points) on 4 vCPUs (AMD EPYC).", "Together these used 14 vCPU-minutes."]}}